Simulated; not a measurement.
{"material": "P4₂/mnm TiO₂(110) on P6₃/mmc TlInS₂(0001)", "family": "junctions of semiconductors and insulators", "design": {"substrate": "TlInS2", "film": "TiO2", "fit": 1}, "method": "One abrupt interface between two stoichiometric slabs in vacuum, at 0 K, with the film strained to the substrate. Indices are on the axes of each space group's standard setting. Each crystal was relaxed beforehand in r²SCAN+rVV10 in VASP. The learned potential PET-MAD ranked its faces and endings, and with D3 chose the arrangement, and but for magnetic metals and some other magnets set the film's thinning and inner displacements and each slab's far face, which DFT holds as they are. r²SCAN+rVV10 in our DFT code (PAW, 480 eV, dipole correction) relaxed up to 6 Å on each side of the interface, and the same atoms of each slab alone, for up to three pairs of endings. The values are those of the pair with the highest work of separation less the cost of its two cuts, which is the potential's less what the bare slabs gain in DFT. Band edges are those of the unstrained bulk crystals in HSE06, plus any spin–orbit shift from r²SCAN in VASP, lined up by the atoms' potentials in each slab's middle, and followed to the interface along any field there.", "check_against_measurements": {"summary": "The valence offsets were compared with published measurements on 103 pairs, whatever face was measured, and the conduction offsets on 40, many of them derived from measured gaps. They were 0.91 and 0.93 eV off (root mean square). Half of the valence offsets were within 0.38 eV, but 19 missed by over 1 eV, and the worst by 3.9 eV. Sorted afterwards, those with a face that is said to be made neutral by a partly filled plane, or with a warning of a field, did no better than predicting no change, and those with a gap of over 6 eV were about 1.2 eV off. The work and the dipole are unchecked. About a fifth of the library was added after this comparison: most of its magnets, ordered alloys and semimetals, every crystal of over 24 atoms, and those with Pr, Nd or a noble gas.", "properties": {"valence offset": {"bar": "missed, with a mean error in a change of 0.92 eV, against a bar of 0.35 and 1.76 for predicting no change", "least_change_taken_as_resolved": "0.95 eV"}, "conduction offset": {"bar": "missed, with a mean error in a change of 0.70 eV, against a bar of 0.35 and 1.42 for predicting no change", "least_change_taken_as_resolved": "0.95 eV"}}}, "warnings": ["Spin–orbit coupling may close or invert TlInS₂'s gap, which these edges don't allow for, so they may be out by a few tenths of an eV.", "Nothing tests how far the two crystals would react in time, or whether this interface could be grown. Other faces, endings or oxygen contents can give very different values."], "caution": "Some of these results are doubtful; see the notes after them.", "substrate": {"formula": "TlInS2", "space_group": "P6_3/mmc", "lattice_lengths_A": [3.842, 3.842, 14.867], "face": "(0001)", "cells_in_the_ending": 2, "outer_planes_before_relaxing": "Tl, S₂ at 2.3 Å", "on_the_relaxed_bare_face": "each element's outermost atom lies at a depth of 0.0 Å for Tl, 1.9 Å for S and 3.3 Å for In", "hse06_gap_eV": 0.78, "r2scan_rvv10_gap_without_spin_orbit_coupling_eV": 0.55, "spin_orbit_coupling_included": true, "bare_ionisation_energy_eV": 4.33, "bare_electron_affinity_eV": 3.54}, "film": {"formula": "TiO2", "space_group": "P4_2/mnm", "lattice_lengths_A": [4.587, 4.587, 2.957], "face": "(110)", "cells_in_the_ending": 1, "outer_planes_before_relaxing": "O, Ti₂O₂ at 1.3 Å, O at 2.5 Å", "on_the_relaxed_bare_face": "each element's outermost atom lies at a depth of 0.0 Å for O and 1.1 Å for Ti", "note": "The lattice lengths are the unstrained crystal's, and the bare levels the strained film's.", "hse06_gap_eV": 3.37, "r2scan_rvv10_gap_without_spin_orbit_coupling_eV": 2.21, "spin_orbit_coupling_included": false, "bare_ionisation_energy_eV": 8.07, "bare_electron_affinity_eV": 4.7}, "fit": "4 cells of TiO₂(110) on 6 of TlInS₂(0001), with [1-10] along [01-10], in 76.7 Å² and 216 atoms; the film is strained by +2.6% and −2.6% in the plane and +0.5% along its normal", "values": {"valence_offset_eV": -2.76, "conduction_offset_eV": -0.17, "work_of_separation_J_per_m2": 0.29, "shortest_distance_across_A": 2.93, "interface_dipole_eV": 0.98, "alignment": "staggered (type II), with the lower conduction edge in TiO₂ and the higher valence edge in TlInS₂"}, "standard_errors": {"valence_offset_eV": 0.2, "conduction_offset_eV": 0.2, "interface_dipole_eV": 0.2}, "definitions": {"valence_offset_eV": "The film's valence edge less the substrate's.", "conduction_offset_eV": "The film's conduction edge less the substrate's.", "work_of_separation_J_per_m2": "The energy to part the interface into two relaxed slabs, with the film still strained.", "shortest_distance_across_A": "The shortest distance between an atom of the substrate and one of the film.", "interface_dipole_eV": "How far joining raises the film's levels against the substrate's, from where a common vacuum level puts them.", "standard_errors": "Rough allowances for tied endings, a field in a slab, charge in r²SCAN's bands or a semimetal's gap on the k-mesh. They aren't statistical, and leave out the method's own error."}, "search": ["the learned potential PET-MAD, with D3's dispersion, relaxed 32 placings, and has a work of separation of 0.45 J/m² for this one", "TlInS₂(0001) is made neutral by a partly filled outer plane, and ends, before relaxing and in 2 cells of its face, in Tl, S₂ at 2.3 Å", "TiO₂ ends, before relaxing and in one cell of its face, in O, Ti₂O₂ at 1.3 Å, O at 2.5 Å"], "other_endings": [], "bonding": "shortest distance across 2.93 Å (O–Tl, the film's atom first); contacts within 1.17 times their covalent radii and 0.7 Å of both atoms' shortest: Ti–Tl 1.3 per nm² at 3.50 Å", "structure": {"cell_A": [[-5.763, -3.327, 0.0], [5.763, -9.982, 0.0], [0.0, 0.0, 56.0]], "symbols": "Tl S S In In S S Tl Tl S S In In S S Tl Tl S S In In S S Tl Tl S S In In S S Tl Tl S S In In S S Tl Tl S S In In S S Tl Tl S S In In S S Tl Tl S S In In S S Tl Tl S S In In S S Tl O Ti Ti O O O O Ti Ti O O O O Ti Ti O O O O Ti Ti O O O O Ti Ti O O O O Ti Ti O O O O Ti Ti O O O O Ti Ti O O O O Ti Ti O O O O Ti Ti O O O O Ti Ti O O O O Ti Ti O O O O Ti Ti O O O O Ti Ti O O O O Ti Ti O O O O Ti Ti O O O O Ti Ti O O O O Ti Ti O O O O Ti Ti O O O O Ti Ti O O O O Ti Ti O O O O Ti Ti O O O O Ti Ti O O O O Ti Ti O O O", "substrate_atoms": 72, "positions_from_the_learned_potential_A": [[0.03, -8.85, 6.83], [-0.02, -4.44, 8.8], [-1.91, -7.75, 8.77], [3.82, -6.66, 10.23], [0.02, -6.64, 10.23], [1.94, -5.53, 11.67], [-0.02, -8.88, 11.67], [0.0, -4.44, 13.94], [-1.92, -7.76, 13.94], [1.92, -5.55, 16.22], [0.0, -8.87, 16.22], [-1.92, -9.98, 17.66], [0.0, -6.65, 17.66], [0.0, -4.44, 19.1], [-1.92, -7.76, 19.1], [1.92, -5.55, 21.38], [0.0, -8.87, 21.38], [-0.01, -4.44, 23.52], [-1.91, -7.75, 23.56], [3.82, -6.66, 25.05], [0.02, -6.64, 25.0], [1.9, -5.55, 26.4], [-0.02, -8.87, 26.44], [-1.86, -7.73, 28.45], [-1.89, -5.52, 6.83], [3.83, -11.1, 8.8], [-3.83, -4.43, 8.77], [1.9, -3.34, 10.23], [-1.9, -3.32, 10.23], [0.02, -2.21, 11.67], [-1.94, -5.56, 11.67], [-1.92, -1.11, 13.94], [-3.84, -4.44, 13.94], [0.0, -2.22, 16.22], [-1.92, -5.55, 16.22], [-3.84, -6.65, 17.66], [-1.92, -3.33, 17.66], [-1.92, -1.11, 19.1], [-3.84, -4.44, 19.1], [0.0, -2.22, 21.38], [-1.92, -5.55, 21.38], [3.83, -11.09, 23.52], [-3.82, -4.42, 23.57], [1.9, -3.34, 25.05], [-1.88, -3.31, 25.01], [-0.0, -2.22, 26.42], [-1.92, -5.56, 26.45], [-3.69, -4.35, 28.43], [1.95, -12.18, 6.83], [1.91, -7.77, 8.8], [0.01, -11.08, 8.77], [5.74, -9.99, 10.23], [1.94, -9.97, 10.23], [3.86, -8.86, 11.67], [1.9, -12.21, 11.67], [1.92, -7.76, 13.94], [0.0, -11.09, 13.94], [3.84, -8.87, 16.22], [1.92, -12.2, 16.22], [0.0, 0.0, 17.66], [1.92, -9.98, 17.66], [1.92, -7.76, 19.1], [0.0, -11.09, 19.1], [3.84, -8.87, 21.38], [1.92, -12.2, 21.38], [1.91, -7.77, 23.52], [0.02, -11.08, 23.56], [5.74, -9.99, 25.05], [1.95, -9.96, 25.0], [3.83, -8.87, 26.41], [1.92, -12.19, 26.44], [0.1, -11.03, 28.43], [0.05, -0.2, 49.17], [-2.84, -1.86, 47.71], [0.75, -1.46, 48.08], [-1.03, -2.49, 48.04], [-3.19, -3.74, 48.03], [0.04, -0.2, 46.61], [-2.82, -1.85, 45.9], [-5.61, -3.46, 44.75], [-1.96, -3.01, 44.55], [-3.84, -4.1, 44.65], [-0.37, -2.1, 44.63], [-2.83, -1.85, 43.35], [0.05, -0.19, 42.64], [-2.83, -1.85, 41.37], [0.78, -1.44, 41.37], [-0.98, -2.45, 41.37], [-3.23, -3.75, 41.37], [0.05, -0.19, 40.09], [-2.83, -1.85, 39.38], [0.05, -0.19, 38.11], [-2.11, -3.1, 38.11], [-3.86, -4.12, 38.11], [-0.35, -2.08, 38.11], [-2.83, -1.85, 36.83], [0.05, -0.19, 36.12], [-2.92, -1.92, 34.78], [0.62, -1.53, 34.95], [-0.97, -2.45, 34.86], [-3.26, -3.77, 34.82], [0.02, -0.21, 33.59], [-2.78, -1.83, 32.87], [0.08, -0.17, 31.79], [-2.04, -3.07, 31.45], [-3.89, -4.13, 31.51], [-0.28, -2.05, 31.4], [-2.86, -1.88, 30.32], [1.5, -2.69, 49.17], [-1.4, -4.36, 47.71], [2.19, -3.96, 48.08], [0.41, -4.98, 48.04], [-1.75, -6.23, 48.03], [1.48, -2.69, 46.61], [-1.38, -4.35, 45.9], [-4.17, -5.96, 44.75], [-0.52, -5.51, 44.55], [-2.4, -6.6, 44.65], [1.07, -4.59, 44.63], [-1.39, -4.35, 43.35], [1.49, -2.69, 42.64], [-1.39, -4.35, 41.37], [2.22, -3.93, 41.37], [0.46, -4.95, 41.37], [-1.79, -6.24, 41.37], [1.49, -2.69, 40.09], [-1.39, -4.35, 39.38], [1.49, -2.69, 38.11], [-0.67, -5.6, 38.11], [-2.42, -6.61, 38.11], [1.09, -4.58, 38.11], [-1.39, -4.35, 36.83], [1.49, -2.69, 36.12], [-1.48, -4.41, 34.78], [2.06, -4.02, 34.94], [0.47, -4.94, 34.86], [-1.82, -6.26, 34.82], [1.47, -2.7, 33.58], [-1.35, -4.33, 32.87], [1.53, -2.67, 31.78], [-0.62, -5.57, 31.44], [-2.45, -6.62, 31.47], [1.16, -4.55, 31.41], [-1.41, -4.36, 30.31], [2.94, -5.19, 49.17], [0.04, -6.85, 47.71], [3.64, -6.45, 48.08], [1.85, -7.48, 48.04], [-0.31, -8.73, 48.03], [2.93, -5.19, 46.61], [0.06, -6.84, 45.9], [-2.73, -8.45, 44.75], [0.92, -8.0, 44.55], [-0.96, -9.09, 44.65], [2.52, -7.09, 44.63], [0.05, -6.84, 43.35], [2.93, -5.18, 42.64], [0.05, -6.84, 41.37], [3.66, -6.43, 41.37], [1.9, -7.45, 41.37], [-0.35, -8.74, 41.37], [2.94, -5.18, 40.09], [0.05, -6.84, 39.38], [2.94, -5.18, 38.11], [0.78, -8.09, 38.11], [-0.98, -9.11, 38.11], [2.53, -7.07, 38.11], [0.05, -6.84, 36.83], [2.93, -5.18, 36.12], [-0.04, -6.91, 34.77], [3.5, -6.51, 34.94], [1.91, -7.43, 34.86], [-0.38, -8.76, 34.82], [2.91, -5.19, 33.57], [0.08, -6.83, 32.86], [2.95, -5.18, 31.76], [0.8, -8.09, 31.44], [-1.01, -9.13, 31.45], [2.59, -7.05, 31.41], [0.05, -6.85, 30.31], [4.38, -7.68, 49.17], [1.48, -9.35, 47.71], [5.08, -8.95, 48.08], [3.29, -9.98, 48.04], [1.13, -11.22, 48.03], [4.37, -7.68, 46.61], [1.5, -9.34, 45.9], [-1.29, -10.95, 44.75], [2.36, -10.5, 44.55], [0.48, -11.59, 44.65], [3.96, -9.58, 44.63], [1.49, -9.34, 43.35], [4.38, -7.68, 42.64], [1.49, -9.34, 41.37], [5.1, -8.92, 41.37], [3.34, -9.94, 41.37], [1.09, -11.23, 41.37], [4.38, -7.68, 40.09], [1.49, -9.34, 39.38], [4.38, -7.68, 38.11], [2.22, -10.59, 38.11], [0.46, -11.61, 38.11], [3.97, -9.57, 38.11], [1.49, -9.34, 36.83], [4.38, -7.68, 36.12], [1.4, -9.4, 34.77], [4.94, -9.01, 34.94], [3.35, -9.93, 34.86], [1.06, -11.25, 34.82], [4.35, -7.69, 33.58], [1.52, -9.32, 32.87], [4.38, -7.68, 31.77], [2.26, -10.58, 31.45], [0.44, -11.62, 31.49], [4.04, -9.54, 31.4], [1.48, -9.36, 30.31]], "relaxed_positions_A": [[0.03, -8.85, 6.83], [-0.02, -4.44, 8.8], [-1.91, -7.75, 8.77], [3.82, -6.66, 10.23], [0.02, -6.64, 10.23], [1.94, -5.53, 11.67], [-0.02, -8.88, 11.67], [0.0, -4.44, 13.94], [-1.92, -7.76, 13.94], [1.92, -5.55, 16.22], [0.0, -8.87, 16.22], [-1.92, -9.98, 17.66], [0.0, -6.65, 17.66], [0.0, -4.44, 19.1], [-1.92, -7.76, 19.1], [1.92, -5.55, 21.38], [0.0, -8.87, 21.38], [-0.03, -4.45, 23.57], [-1.92, -7.76, 23.6], [3.8, -6.67, 25.06], [0.0, -6.65, 25.02], [1.88, -5.57, 26.44], [-0.04, -8.88, 26.5], [-1.95, -7.79, 28.42], [-1.89, -5.52, 6.83], [3.83, -11.1, 8.8], [-3.83, -4.43, 8.77], [1.9, -3.34, 10.23], [-1.9, -3.32, 10.23], [0.02, -2.21, 11.67], [-1.94, -5.56, 11.67], [-1.92, -1.11, 13.94], [-3.84, -4.44, 13.94], [0.0, -2.22, 16.22], [-1.92, -5.55, 16.22], [-3.84, -6.65, 17.66], [-1.92, -3.33, 17.66], [-1.92, -1.11, 19.1], [-3.84, -4.44, 19.1], [0.0, -2.22, 21.38], [-1.92, -5.55, 21.38], [3.82, -11.11, 23.58], [-3.83, -4.43, 23.63], [1.88, -3.35, 25.08], [-1.91, -3.32, 25.04], [-0.04, -2.24, 26.46], [-1.94, -5.59, 26.51], [-3.78, -4.41, 28.4], [1.95, -12.18, 6.83], [1.91, -7.77, 8.8], [0.01, -11.08, 8.77], [5.74, -9.99, 10.23], [1.94, -9.97, 10.23], [3.86, -8.86, 11.67], [1.9, -12.21, 11.67], [1.92, -7.76, 13.94], [0.0, -11.09, 13.94], [3.84, -8.87, 16.22], [1.92, -12.2, 16.22], [0.0, 0.0, 17.66], [1.92, -9.98, 17.66], [1.92, -7.76, 19.1], [0.0, -11.09, 19.1], [3.84, -8.87, 21.38], [1.92, -12.2, 21.38], [1.89, -7.78, 23.57], [0.01, -11.09, 23.61], [5.72, -10.01, 25.08], [1.93, -9.97, 25.03], [3.8, -8.89, 26.45], [1.88, -12.21, 26.51], [-0.01, -11.05, 28.41], [0.07, -0.2, 49.19], [-2.83, -1.86, 47.74], [0.76, -1.46, 48.1], [-1.02, -2.49, 48.07], [-3.18, -3.73, 48.05], [0.05, -0.2, 46.64], [-2.81, -1.85, 45.92], [-5.6, -3.46, 44.77], [-1.95, -3.01, 44.57], [-3.83, -4.1, 44.67], [-0.36, -2.09, 44.65], [-2.82, -1.85, 43.38], [0.06, -0.19, 42.67], [-2.82, -1.85, 41.39], [0.79, -1.44, 41.39], [-0.97, -2.45, 41.39], [-3.22, -3.74, 41.39], [0.06, -0.19, 40.12], [-2.82, -1.85, 39.41], [0.06, -0.19, 38.13], [-2.1, -3.1, 38.13], [-3.85, -4.12, 38.13], [-0.34, -2.08, 38.13], [-2.82, -1.85, 36.86], [0.06, -0.19, 36.15], [-2.9, -1.9, 34.78], [0.65, -1.52, 34.95], [-0.96, -2.44, 34.89], [-3.24, -3.76, 34.85], [0.04, -0.2, 33.59], [-2.77, -1.82, 32.9], [0.11, -0.16, 31.79], [-2.02, -3.05, 31.46], [-3.87, -4.12, 31.53], [-0.27, -2.04, 31.42], [-2.84, -1.87, 30.34], [1.51, -2.69, 49.19], [-1.39, -4.36, 47.74], [2.2, -3.96, 48.1], [0.42, -4.98, 48.07], [-1.74, -6.23, 48.05], [1.5, -2.69, 46.64], [-1.37, -4.34, 45.92], [-4.16, -5.96, 44.77], [-0.51, -5.51, 44.57], [-2.39, -6.6, 44.67], [1.09, -4.59, 44.65], [-1.38, -4.35, 43.38], [1.5, -2.68, 42.67], [-1.38, -4.35, 41.39], [2.23, -3.93, 41.39], [0.47, -4.95, 41.39], [-1.78, -6.24, 41.39], [1.5, -2.68, 40.12], [-1.38, -4.35, 39.41], [1.5, -2.68, 38.13], [-0.66, -5.59, 38.13], [-2.41, -6.61, 38.13], [1.1, -4.58, 38.13], [-1.38, -4.35, 36.86], [1.5, -2.68, 36.15], [-1.46, -4.4, 34.78], [2.1, -4.01, 34.94], [0.48, -4.94, 34.88], [-1.8, -6.26, 34.85], [1.49, -2.69, 33.58], [-1.34, -4.33, 32.89], [1.54, -2.66, 31.77], [-0.61, -5.57, 31.44], [-2.44, -6.61, 31.48], [1.17, -4.54, 31.42], [-1.4, -4.35, 30.33], [2.95, -5.19, 49.19], [0.05, -6.85, 47.74], [3.65, -6.45, 48.1], [1.86, -7.48, 48.07], [-0.3, -8.72, 48.05], [2.94, -5.19, 46.64], [0.07, -6.84, 45.92], [-2.72, -8.45, 44.77], [0.93, -8.0, 44.57], [-0.95, -9.09, 44.67], [2.53, -7.09, 44.65], [0.06, -6.84, 43.38], [2.95, -5.18, 42.67], [0.06, -6.84, 41.39], [3.67, -6.43, 41.39], [1.91, -7.44, 41.39], [-0.34, -8.74, 41.39], [2.95, -5.18, 40.12], [0.06, -6.84, 39.41], [2.95, -5.18, 38.13], [0.79, -8.09, 38.13], [-0.97, -9.11, 38.13], [2.54, -7.07, 38.13], [0.06, -6.84, 36.86], [2.95, -5.18, 36.15], [-0.02, -6.89, 34.77], [3.54, -6.5, 34.93], [1.92, -7.43, 34.87], [-0.36, -8.75, 34.85], [2.93, -5.19, 33.57], [0.08, -6.83, 32.88], [2.96, -5.17, 31.74], [0.81, -8.08, 31.44], [-0.99, -9.12, 31.46], [2.61, -7.04, 31.42], [0.06, -6.84, 30.32], [4.39, -7.68, 49.19], [1.49, -9.35, 47.74], [5.09, -8.95, 48.1], [3.3, -9.97, 48.07], [1.14, -11.22, 48.05], [4.38, -7.68, 46.64], [1.51, -9.33, 45.92], [-1.28, -10.95, 44.77], [2.37, -10.5, 44.57], [0.49, -11.59, 44.67], [3.97, -9.58, 44.65], [1.5, -9.34, 43.38], [4.39, -7.67, 42.67], [1.5, -9.34, 41.39], [5.11, -8.92, 41.39], [3.35, -9.94, 41.39], [1.1, -11.23, 41.39], [4.39, -7.67, 40.12], [1.5, -9.34, 39.41], [4.39, -7.67, 38.13], [2.23, -10.59, 38.13], [0.47, -11.6, 38.13], [3.98, -9.57, 38.13], [1.5, -9.34, 36.86], [4.39, -7.67, 36.15], [1.42, -9.39, 34.77], [4.97, -9.0, 34.94], [3.36, -9.93, 34.88], [1.08, -11.25, 34.85], [4.37, -7.68, 33.58], [1.53, -9.32, 32.89], [4.41, -7.67, 31.76], [2.29, -10.56, 31.45], [0.46, -11.62, 31.51], [4.06, -9.54, 31.42], [1.5, -9.35, 30.33]], "largest_force_eV_per_A": 0.021}, "notes_on_the_results": {"warnings": ["The slab of TlInS₂ carries a field, by which its levels are put 0.13 eV higher at the interface than in its middle. The values are less sure for that.", "TlInS₂'s bare levels, and so the dipole, are those of its partly filled plane, and may be far from a real surface's. So may the line-up, where the crystals hardly bond.", "In the slab of TiO₂, the elements' potentials have shifted from the bulk's by amounts that differ by 0.26 eV, and their mean places its edges.", "In r²SCAN's narrower gaps the two crystals' bands overlap, so charge that passes between them may make the offsets too small."]}, "run_times": ["structure search with the learned potential PET-MAD and D3 (216 atoms): 354 s on 16 vCPUs (Intel Xeon).", "r²SCAN+rVV10 potentials and edges of a bulk crystal in our DFT code, 2 runs (6 to 8 atoms): 4 to 5 s each on 16 vCPUs (AMD EPYC).", "HSE06 band edges of a bulk crystal in our DFT code, 2 runs (6 to 8 atoms): 6 to 12 s each on 16 vCPUs (AMD EPYC).", "r²SCAN+rVV10 relaxation of a slab in our DFT code, 3 runs (72 to 216 atoms): 156 to 1,321 s each on 16 vCPUs (Intel Xeon).", "r²SCAN+rVV10 single point of a slab in our DFT code, 3 runs (72 to 216 atoms): 50 to 387 s each on 16 vCPUs (Intel Xeon)."]}